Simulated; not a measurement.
{"material": "Pca2₁ Bi₂MoO₆(100) on P-4m2 InGaP₂(112) [zincblende (110)]", "family": "junctions of semiconductors and insulators", "design": {"substrate": "InGaP2", "film": "Bi2MoO6", "fit": 1}, "method": "One abrupt interface between two stoichiometric slabs in vacuum, at 0 K, with the film strained to the substrate. Indices are on the axes of each space group's standard setting. Each crystal was relaxed beforehand in r²SCAN+rVV10 in VASP. The learned potential PET-MAD ranked its faces and endings, and with D3 chose the arrangement, and but for magnetic metals and some other magnets set the film's thinning and inner displacements and each slab's far face, which DFT holds as they are. r²SCAN+rVV10 in our DFT code (PAW, 480 eV, dipole correction) relaxed up to 6 Å on each side of the interface, and the same atoms of each slab alone, for up to three pairs of endings. The values are those of the pair with the highest work of separation less the cost of its two cuts, which is the potential's less what the bare slabs gain in DFT. Band edges are those of the unstrained bulk crystals in HSE06, plus any spin–orbit shift from r²SCAN in VASP, lined up by the atoms' potentials in each slab's middle, and followed to the interface along any field there.", "check_against_measurements": {"summary": "The valence offsets were compared with published measurements on 103 pairs, whatever face was measured, and the conduction offsets on 40, many of them derived from measured gaps. They were 0.91 and 0.93 eV off (root mean square). Half of the valence offsets were within 0.38 eV, but 19 missed by over 1 eV, and the worst by 3.9 eV. Sorted afterwards, those with a face that is said to be made neutral by a partly filled plane, or with a warning of a field, did no better than predicting no change, and those with a gap of over 6 eV were about 1.2 eV off. The work and the dipole are unchecked. About a fifth of the library was added after this comparison: most of its magnets, ordered alloys and semimetals, every crystal of over 24 atoms, and those with Pr, Nd or a noble gas.", "properties": {"valence offset": {"bar": "missed, with a mean error in a change of 0.92 eV, against a bar of 0.35 and 1.76 for predicting no change", "least_change_taken_as_resolved": "0.95 eV"}, "conduction offset": {"bar": "missed, with a mean error in a change of 0.70 eV, against a bar of 0.35 and 1.42 for predicting no change", "least_change_taken_as_resolved": "0.95 eV"}}}, "warnings": ["InGaP₂ is a small ordered cell, which stands for a crystal whose mixed atoms are usually disordered. Its gap and band edges may differ from a random one's by a few tenths of an eV.", "Only those faces of Bi₂MoO₆ that have small cells were tried, so it may have one of lower energy.", "Nothing tests how far the two crystals would react in time, or whether this interface could be grown. Other faces, endings or oxygen contents can give very different values."], "caution": "Some of these results are doubtful; see the notes after them.", "substrate": {"formula": "InGaP2", "space_group": "P-4m2", "lattice_lengths_A": [3.985, 3.985, 5.709], "face": "(112)", "cells_in_the_ending": 1, "outer_planes_before_relaxing": "InGaP₂, InGaP₂ at 2.1 Å", "on_the_relaxed_bare_face": "each element's outermost atom lies at a depth of 0.0 Å for P, 0.7 Å for In and 0.8 Å for Ga", "hse06_gap_eV": 1.78, "r2scan_rvv10_gap_without_spin_orbit_coupling_eV": 1.39, "spin_orbit_coupling_included": true, "bare_ionisation_energy_eV": 5.57, "bare_electron_affinity_eV": 3.79}, "film": {"formula": "Bi2MoO6", "space_group": "Pca2_1", "lattice_lengths_A": [5.474, 16.184, 5.473], "face": "(100)", "cells_in_the_ending": 1, "outer_planes_before_relaxing": "O₃, O at 0.6 Å, Bi₂O₂ at 1.4 Å, Bi₂Mo₂ at 1.7 Å (the cut goes through a plane of O₆, and leaves it partly filled, with O₃)", "on_the_relaxed_bare_face": "each element's outermost atom lies at a depth of 0.0 Å for O, 0.8 Å for Bi and 1.3 Å for Mo", "note": "The lattice lengths are the unstrained crystal's, and the bare levels the strained film's.", "hse06_gap_eV": 3.05, "r2scan_rvv10_gap_without_spin_orbit_coupling_eV": 2.25, "spin_orbit_coupling_included": true, "bare_ionisation_energy_eV": 7.69, "bare_electron_affinity_eV": 4.65}, "fit": "1 cell of Bi₂MoO₆(100) on 2 of InGaP₂(112), with [001] along [1-10], in 90.4 Å² and 214 atoms; the film is strained by +3.0% and −0.9% in the plane and +0.3% along its normal", "values": {"valence_offset_eV": -2.33, "conduction_offset_eV": -1.07, "work_of_separation_J_per_m2": 0.87, "shortest_distance_across_A": 1.93, "interface_dipole_eV": -0.21, "alignment": "staggered (type II), with the lower conduction edge in Bi₂MoO₆ and the higher valence edge in InGaP₂"}, "standard_errors": {}, "definitions": {"valence_offset_eV": "The film's valence edge less the substrate's.", "conduction_offset_eV": "The film's conduction edge less the substrate's.", "work_of_separation_J_per_m2": "The energy to part the interface into two relaxed slabs, with the film still strained.", "shortest_distance_across_A": "The shortest distance between an atom of the substrate and one of the film.", "interface_dipole_eV": "How far joining raises the film's levels against the substrate's, from where a common vacuum level puts them."}, "search": ["the learned potential PET-MAD, with D3's dispersion, relaxed 96 placings of 3 pairs of endings, and has a work of separation of 0.90 J/m² for this one", "InGaP₂ ends, before relaxing and in one cell of its face, in InGaP₂, InGaP₂ at 2.1 Å", "Bi₂MoO₆ ends, before relaxing and in one cell of its face, in O₃, O at 0.6 Å, Bi₂O₂ at 1.4 Å, Bi₂Mo₂ at 1.7 Å (the cut goes through a plane of O₆, and leaves it partly filled, with O₃)", "InGaP₂'s indices are on its ordered cell's axes, and its (112) is the (110) face of its parent zincblende"], "other_endings": ["in the same DFT with Bi₂MoO₆ ending in another arrangement of the same planes, which ranks 0.07 J/m² behind: valence offset −2.03 eV, conduction offset −0.76 eV, dipole −0.07 eV and work of separation 0.81 J/m², with a bare ionisation energy of 7.53 eV for Bi₂MoO₆ and O–P nearest across (its joined cell's furthest atom, of O, moved 1.61 Å; less sure, for a rearranged joined cell)", "in the same DFT with Bi₂MoO₆ ending in O, BiO at 0.8 Å, BiMoO at 1.2 Å, O₅ at 2.4 Å (the cut goes through a plane of O₄, and leaves it partly filled, with O), which ranks 0.33 J/m² behind: valence offset −1.55 eV, conduction offset −0.29 eV, dipole −0.30 eV and work of separation 0.44 J/m², with a bare ionisation energy of 6.83 eV for Bi₂MoO₆ and O–Ga nearest across (its joined cell's furthest atom, of O, moved 0.78 Å)"], "bonding": "shortest distance across 1.93 Å (O–Ga, the film's atom first); contacts within 1.17 times their covalent radii and 0.7 Å of both atoms' shortest: O–Ga 2.2 per nm² at 1.93 Å, O–In 2.2 per nm² at 2.22–2.37 Å, Bi–P 1.1 per nm² at 2.75 Å", "structure": {"cell_A": [[5.635, 0.0, 0.0], [0.0, 16.044, 0.0], [0.0, 0.0, 56.0]], "symbols": "P In Ga P P In Ga P P In Ga P P In Ga P P In Ga P P In Ga P P In Ga P P In Ga P P In Ga P P In Ga P P In Ga P P In Ga P P In Ga P P In Ga P P In Ga P P In Ga P P In Ga P P In Ga P P In Ga P P In Ga P P In Ga P P In Ga P O O O O O O Bi Bi Mo Mo Bi Bi O O O O O O O O O O O O Bi Bi Mo Mo Bi Bi O O O O O O O O O O O O Bi Bi Mo Mo Bi Bi O O O O O O O O O O O O Bi Bi Mo Mo Bi Bi O O O O O O O O O O O O Bi Bi Mo Mo Bi Bi O O O O O O O O O O O O Bi Bi Mo Mo Bi Bi O O O O O O O O O O O O Bi Bi Mo Mo Bi Bi O O O O O O", "substrate_atoms": 88, "positions_from_the_learned_potential_A": [[4.18, 1.66, 7.51], [5.26, 3.82, 8.17], [5.23, 7.75, 8.24], [3.95, 5.89, 7.67], [1.4, 7.71, 9.73], [2.82, 1.78, 9.69], [2.81, 5.79, 9.76], [1.41, 3.87, 9.91], [4.22, 5.73, 11.71], [5.62, 7.84, 11.83], [5.62, 3.8, 11.83], [4.18, 1.89, 11.86], [1.41, 3.74, 13.72], [2.82, 5.83, 13.81], [2.82, 1.82, 13.81], [1.41, 7.92, 13.89], [4.23, 1.76, 15.73], [-0.0, 3.85, 15.81], [-0.0, 7.86, 15.81], [4.23, 5.95, 15.9], [1.41, 7.8, 17.74], [2.82, 1.87, 17.82], [2.82, 5.89, 17.82], [1.41, 3.97, 17.9], [4.23, 5.83, 19.74], [-0.0, 7.92, 19.83], [-0.0, 3.91, 19.83], [4.23, 1.99, 19.91], [1.41, 3.85, 21.75], [2.82, 5.94, 21.83], [2.82, 1.93, 21.83], [1.41, 0.01, 21.92], [4.19, 1.84, 23.76], [5.57, 3.94, 23.79], [5.63, 7.98, 23.83], [4.21, 6.06, 23.91], [1.38, 7.9, 25.76], [2.8, 2.02, 25.91], [2.72, 5.95, 25.79], [1.34, 4.07, 25.84], [3.84, 5.82, 27.82], [5.44, 0.05, 27.67], [5.45, 4.1, 27.64], [4.17, 2.16, 28.0], [4.18, 9.68, 7.51], [5.26, 11.84, 8.17], [5.23, 15.77, 8.24], [3.95, 13.91, 7.67], [1.4, 15.73, 9.73], [2.82, 9.8, 9.69], [2.81, 13.81, 9.76], [1.41, 11.9, 9.91], [4.22, 13.75, 11.71], [5.62, 15.86, 11.83], [5.62, 11.82, 11.83], [4.18, 9.91, 11.86], [1.41, 11.76, 13.72], [2.82, 13.86, 13.81], [2.82, 9.84, 13.81], [1.41, 15.95, 13.89], [4.23, 9.78, 15.73], [-0.0, 11.88, 15.81], [-0.0, 15.89, 15.81], [4.23, 13.97, 15.9], [1.41, 15.83, 17.74], [2.82, 9.9, 17.82], [2.82, 13.91, 17.82], [1.41, 11.99, 17.9], [4.23, 13.85, 19.74], [-0.0, 15.94, 19.83], [-0.0, 11.93, 19.83], [4.23, 10.01, 19.91], [1.41, 11.87, 21.75], [2.82, 13.96, 21.83], [2.82, 9.95, 21.83], [1.41, 8.03, 21.92], [4.22, 9.87, 23.74], [5.63, 11.97, 23.84], [0.01, 15.99, 23.85], [4.24, 14.08, 23.94], [1.44, 15.94, 25.77], [2.9, 9.96, 25.91], [2.83, 14.01, 25.9], [1.54, 12.06, 25.83], [4.28, 13.85, 27.78], [5.26, 7.87, 27.58], [0.06, 11.99, 27.61], [4.28, 10.17, 27.99], [0.9, 15.96, 48.49], [2.7, 4.34, 48.46], [2.99, 12.08, 48.37], [3.38, 8.18, 48.17], [0.09, 9.63, 47.85], [3.1, 1.52, 47.88], [2.12, 10.72, 47.02], [4.31, 3.32, 47.78], [2.0, 0.24, 47.23], [4.81, 8.24, 47.21], [2.05, 5.68, 46.91], [4.38, 13.24, 47.34], [5.4, 6.51, 47.25], [2.72, 14.64, 46.86], [0.97, 0.85, 45.92], [1.27, 8.32, 45.86], [0.78, 12.11, 46.02], [3.7, 4.17, 45.93], [0.9, 4.24, 45.78], [3.57, 12.11, 45.73], [4.11, 8.64, 45.59], [3.7, 0.65, 45.4], [5.46, 14.59, 44.98], [2.79, 6.43, 44.72], [1.82, 13.48, 44.64], [4.94, 5.35, 44.52], [2.19, 8.16, 44.38], [5.01, 0.24, 44.35], [2.0, 2.91, 44.34], [4.8, 10.94, 44.25], [5.56, 1.97, 43.9], [2.57, 9.95, 44.01], [0.89, 7.84, 43.23], [1.34, 15.86, 43.23], [0.81, 12.26, 43.13], [3.75, 4.21, 43.13], [0.9, 4.22, 42.97], [3.65, 12.24, 42.97], [4.16, 15.92, 42.83], [3.65, 7.89, 42.72], [5.45, 9.93, 42.08], [2.73, 1.93, 42.01], [2.04, 10.98, 41.79], [4.92, 2.95, 41.78], [2.18, 0.19, 41.71], [5.0, 8.2, 41.62], [2.1, 5.45, 41.55], [4.86, 13.46, 41.54], [5.55, 6.46, 41.32], [2.63, 14.51, 41.25], [0.84, 0.51, 40.61], [1.35, 8.52, 40.5], [0.83, 12.2, 40.35], [3.72, 4.17, 40.35], [0.91, 4.18, 40.23], [3.64, 12.2, 40.23], [4.16, 8.52, 40.09], [3.65, 0.51, 39.97], [5.45, 14.51, 39.33], [2.73, 6.47, 39.27], [2.04, 13.46, 39.04], [4.92, 5.44, 39.03], [2.18, 8.21, 38.96], [5.0, 0.19, 38.87], [2.1, 2.95, 38.8], [4.86, 10.98, 38.8], [5.54, 1.93, 38.57], [2.63, 9.93, 38.51], [0.83, 7.89, 37.87], [1.34, 15.92, 37.75], [0.82, 12.24, 37.6], [3.72, 4.22, 37.61], [0.9, 4.22, 37.48], [3.65, 12.24, 37.48], [4.16, 15.92, 37.34], [3.65, 7.89, 37.23], [5.45, 9.93, 36.59], [2.73, 1.93, 36.52], [2.04, 10.98, 36.3], [4.92, 2.95, 36.29], [2.18, 0.19, 36.22], [5.0, 8.2, 36.13], [2.1, 5.45, 36.06], [4.86, 13.46, 36.05], [5.55, 6.46, 35.83], [2.63, 14.51, 35.76], [0.84, 0.51, 35.12], [1.35, 8.52, 35.01], [0.81, 12.19, 34.86], [3.71, 4.1, 34.78], [0.93, 4.15, 34.74], [3.63, 12.23, 34.64], [4.14, 8.61, 34.62], [3.7, 0.56, 34.55], [5.43, 14.5, 33.87], [2.76, 6.41, 34.0], [1.96, 13.52, 33.61], [4.89, 5.47, 33.55], [2.29, 8.15, 33.53], [5.04, 0.23, 33.45], [2.1, 3.02, 33.32], [4.81, 11.03, 33.21], [5.61, 1.99, 33.03], [2.73, 9.83, 32.83], [1.13, 7.69, 32.3], [1.34, 15.83, 32.39], [0.86, 12.25, 32.08], [3.74, 4.37, 31.77], [0.94, 4.31, 31.96], [3.71, 12.21, 31.59], [4.18, 16.0, 31.96], [4.12, 7.46, 32.26], [5.43, 9.85, 31.1], [2.67, 1.85, 30.9], [1.97, 11.01, 30.68], [5.07, 2.94, 30.85], [2.05, 0.18, 30.8], [4.8, 8.2, 30.8], [2.0, 5.53, 30.4], [4.98, 13.63, 30.5], [0.3, 7.25, 29.74], [2.85, 14.79, 30.2], [0.64, 0.28, 29.71], [0.77, 12.29, 29.37], [0.68, 4.21, 29.35], [3.32, 8.3, 29.93]], "relaxed_positions_A": [[4.18, 1.66, 7.51], [5.26, 3.82, 8.17], [5.23, 7.75, 8.24], [3.95, 5.89, 7.67], [1.4, 7.71, 9.73], [2.82, 1.78, 9.69], [2.81, 5.79, 9.76], [1.41, 3.87, 9.91], [4.22, 5.73, 11.71], [5.62, 7.84, 11.83], [5.62, 3.8, 11.83], [4.18, 1.89, 11.86], [1.41, 3.74, 13.72], [2.82, 5.83, 13.81], [2.82, 1.82, 13.81], [1.41, 7.92, 13.89], [4.23, 1.76, 15.73], [0.0, 3.85, 15.81], [0.0, 7.86, 15.81], [4.23, 5.95, 15.9], [1.41, 7.8, 17.74], [2.82, 1.87, 17.82], [2.82, 5.89, 17.82], [1.41, 3.97, 17.9], [4.23, 5.83, 19.74], [0.0, 7.92, 19.83], [0.0, 3.91, 19.83], [4.23, 1.99, 19.91], [1.41, 3.85, 21.75], [2.82, 5.94, 21.83], [2.82, 1.93, 21.83], [1.41, 0.01, 21.92], [4.19, 1.84, 23.77], [5.57, 3.94, 23.78], [5.64, 7.97, 23.82], [4.21, 6.06, 23.93], [1.37, 7.91, 25.78], [2.8, 2.03, 25.91], [2.71, 5.96, 25.79], [1.32, 4.07, 25.86], [3.83, 5.81, 27.83], [5.42, 0.06, 27.69], [5.44, 4.09, 27.65], [4.14, 2.17, 28.03], [4.18, 9.68, 7.51], [5.26, 11.84, 8.17], [5.23, 15.77, 8.24], [3.95, 13.91, 7.67], [1.4, 15.73, 9.73], [2.82, 9.8, 9.69], [2.81, 13.81, 9.76], [1.41, 11.9, 9.91], [4.22, 13.75, 11.71], [5.62, 15.86, 11.83], [5.62, 11.82, 11.83], [4.18, 9.91, 11.86], [1.41, 11.76, 13.72], [2.82, 13.86, 13.81], [2.82, 9.84, 13.81], [1.41, 15.95, 13.89], [4.23, 9.78, 15.73], [0.0, 11.88, 15.81], [0.0, 15.89, 15.81], [4.23, 13.97, 15.9], [1.41, 15.83, 17.74], [2.82, 9.9, 17.82], [2.82, 13.91, 17.82], [1.41, 11.99, 17.9], [4.23, 13.85, 19.74], [0.0, 15.94, 19.83], [0.0, 11.93, 19.83], [4.23, 10.01, 19.91], [1.41, 11.87, 21.75], [2.82, 13.96, 21.83], [2.82, 9.95, 21.83], [1.41, 8.03, 21.92], [4.22, 9.87, 23.74], [5.64, 11.96, 23.84], [0.02, 16.0, 23.85], [4.25, 14.08, 23.95], [1.44, 15.94, 25.79], [2.93, 9.94, 25.92], [2.83, 14.01, 25.87], [1.56, 12.05, 25.83], [4.3, 13.82, 27.77], [5.26, 7.88, 27.61], [0.09, 11.97, 27.6], [4.3, 10.18, 28.02], [0.96, 15.96, 48.5], [2.75, 4.34, 48.47], [3.05, 12.08, 48.38], [3.44, 8.18, 48.18], [0.15, 9.63, 47.87], [3.16, 1.52, 47.89], [2.17, 10.72, 47.03], [4.37, 3.32, 47.79], [2.05, 0.24, 47.25], [4.87, 8.24, 47.22], [2.11, 5.68, 46.93], [4.44, 13.24, 47.35], [5.46, 6.51, 47.26], [2.78, 14.64, 46.87], [1.03, 0.85, 45.93], [1.32, 8.32, 45.87], [0.84, 12.11, 46.03], [3.76, 4.17, 45.94], [0.96, 4.23, 45.79], [3.63, 12.11, 45.74], [4.17, 8.64, 45.6], [3.76, 0.65, 45.41], [5.52, 14.59, 45.0], [2.85, 6.43, 44.73], [1.88, 13.48, 44.65], [4.99, 5.35, 44.53], [2.25, 8.16, 44.39], [5.07, 0.23, 44.36], [2.06, 2.91, 44.35], [4.86, 10.94, 44.26], [5.62, 1.97, 43.91], [2.62, 9.95, 44.02], [0.95, 7.84, 43.24], [1.4, 15.86, 43.24], [0.86, 12.26, 43.14], [3.8, 4.2, 43.14], [0.96, 4.22, 42.98], [3.7, 12.24, 42.98], [4.22, 15.92, 42.84], [3.71, 7.89, 42.73], [5.51, 9.93, 42.09], [2.78, 1.93, 42.02], [2.1, 10.98, 41.8], [4.98, 2.95, 41.79], [2.23, 0.19, 41.72], [5.05, 8.2, 41.63], [2.16, 5.45, 41.56], [4.92, 13.46, 41.55], [5.6, 6.46, 41.33], [2.69, 14.51, 41.26], [0.89, 0.51, 40.62], [1.4, 8.52, 40.51], [0.89, 12.2, 40.36], [3.78, 4.17, 40.36], [0.97, 4.18, 40.24], [3.7, 12.2, 40.24], [4.22, 8.52, 40.1], [3.71, 0.51, 39.98], [5.51, 14.51, 39.34], [2.79, 6.47, 39.28], [2.1, 13.46, 39.05], [4.98, 5.44, 39.04], [2.24, 8.2, 38.98], [5.05, 0.19, 38.88], [2.16, 2.95, 38.82], [4.92, 10.98, 38.81], [5.6, 1.93, 38.58], [2.69, 9.93, 38.52], [0.89, 7.89, 37.88], [1.4, 15.92, 37.76], [0.88, 12.24, 37.62], [3.78, 4.22, 37.62], [0.96, 4.22, 37.49], [3.7, 12.24, 37.49], [4.22, 15.92, 37.35], [3.71, 7.89, 37.24], [5.51, 9.93, 36.6], [2.78, 1.93, 36.53], [2.1, 10.98, 36.31], [4.98, 2.95, 36.3], [2.23, 0.19, 36.23], [5.05, 8.2, 36.14], [2.16, 5.45, 36.07], [4.92, 13.46, 36.06], [5.6, 6.46, 35.84], [2.69, 14.51, 35.77], [0.89, 0.51, 35.13], [1.4, 8.52, 35.02], [0.85, 12.19, 34.88], [3.77, 4.11, 34.82], [0.98, 4.14, 34.77], [3.68, 12.22, 34.67], [4.19, 8.59, 34.65], [3.76, 0.56, 34.59], [5.46, 14.48, 33.89], [2.79, 6.4, 34.0], [1.99, 13.5, 33.59], [4.92, 5.47, 33.55], [2.31, 8.14, 33.53], [5.07, 0.22, 33.46], [2.15, 3.04, 33.31], [4.83, 11.04, 33.2], [5.68, 1.97, 33.08], [2.77, 9.81, 32.84], [1.12, 7.7, 32.32], [1.36, 15.79, 32.37], [0.89, 12.22, 32.11], [3.8, 4.39, 31.81], [0.99, 4.32, 31.99], [3.7, 12.23, 31.61], [4.18, 16.04, 31.99], [4.12, 7.46, 32.29], [5.41, 9.86, 31.08], [2.59, 1.93, 30.93], [1.99, 11.02, 30.67], [5.13, 2.97, 30.86], [2.05, 0.23, 30.79], [4.82, 8.2, 30.82], [2.02, 5.58, 30.36], [4.95, 13.64, 30.43], [0.3, 7.22, 29.78], [2.95, 14.95, 30.09], [0.61, 0.3, 29.74], [0.82, 12.3, 29.37], [0.67, 4.25, 29.37], [3.33, 8.26, 29.94]], "largest_force_eV_per_A": 0.067}, "notes_on_the_results": {"warnings": ["Bi₂MoO₆'s bare levels, and so the dipole, are those of its partly filled plane, and may be far from a real surface's. So may the line-up, where the crystals hardly bond.", "The joined cell has rearranged, moving an atom of O in Bi₂MoO₆ by 1.2 Å, and another search could end elsewhere."]}, "run_times": ["structure search with the learned potential PET-MAD and D3 (214 atoms): 1,044 s on 16 vCPUs (Intel Xeon).", "r²SCAN+rVV10 potentials and edges of a bulk crystal in our DFT code, 2 runs (4 to 36 atoms): 5 to 11 s each on 16 vCPUs (AMD EPYC).", "HSE06 band edges of a bulk crystal in our DFT code (4 atoms): 8 s on 16 vCPUs (AMD EPYC).", "HSE06 band edges of a bulk crystal in our DFT code (36 atoms): 47 s on 60 vCPUs (AMD EPYC).", "r²SCAN+rVV10 relaxation of a slab in our DFT code, 7 runs (88 to 214 atoms): 115 to 2,988 s each on 16 vCPUs (AMD EPYC, Intel Xeon).", "r²SCAN+rVV10 single point of a slab in our DFT code, 7 runs (88 to 214 atoms): 64 to 450 s each on 16 vCPUs (AMD EPYC, Intel Xeon)."]}